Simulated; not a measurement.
{"series": "Thermal ALD from Ni(Me-amd)2 and AlH3(N(CH3)3)", "what_changes": "the film or its face", "about": "These values are gathered from the members' own records, and the series may have further members that aren't given here. A pair of members is compared in the methods that have both. The methods disagree on it if two put it in opposite orders, each by more than any stated margin, and it's otherwise too close to tell if one is within that margin. Signs are counted likewise. A percentage is null where the mean size is within the margin. Agreement between methods doesn't show that they're right.", "quantities": [{"quantity": "the lowest temperature at which the precursor by itself goes on depositing its metal, or a carbide, nitride, oxide or phosphide of it, in K", "methods_and_checks": ["Our own mean-field simulations of thermal ALD on one face of the film, every 25 °C from 50 to 650 °C, with rate constants from plane-wave DFT: rev-vdW-DF2's structures and vibrations, and each functional's single points. Doses are 10 Pa of the precursor for 2 s and 100 Pa of each co-reactant for 10 s. optB88-vdW is close kin to rev-vdW-DF2, and RPBE has no dispersion, which can give a molecule a false barrier to landing. The model has only the film's own surface and buries free carbon only where a quantity says so, so it can miss the decomposition that ends a real window. It assumes that by-products never return, so that an uphill cycle can run, that a dose of Si or B limits itself, and that just one layer of a compound film can react in a cycle, and mixes freely. It also assumes that H and a co-reactant's own species don't crowd the precursor's, though in DFT's layers they do. Many windows rest on that, so a note gives rev-vdW-DF2's value with shared crowding where it differs. Each cycle has its own list of steps, whose choice can change a carbon-bearing precursor's growth hundreds of times, and decide whether there is any. A full layer can jam, since a step's products need their whole size in it, which can give a false lack of growth. Growth can be very sensitive to those sizes: making one residue 7% smaller cut one cycle's a hundredfold, and giving fragments that differ only in H their own sizes, in place of one, moved some onsets by over 200 K, in several functionals alike. Growth counts as the film's where it's near its composition, the precursor doesn't go on depositing with its residues, and no one foreign solid stays favoured, with over one atom a nm² of its foreign elements on the face, through all the doses (in unlimited growth, the precursor's) of the last cycle, or of most of the last ones where they swing. One usually is after some dose, so a real film may be impure. Growth doesn't count as self-limited where a longer dose of the precursor, or of a co-reactant with Al or Zn, was found to raise the deposit steeply, to several layers. All four functionals put every checked deposition from a halide, a carbonyl or RuO4 too far uphill, by about half of its enthalpy's mean size, so a lack of growth, or etching, may be false even where they agree. This model missed our pass mark against published processes (70% of each outcome right, and temperatures within 50 K, better than guessing their median and 75% in order). So did an earlier version, whose cases guided its changes. It ran at its own doses, on flat faces, and is fitted to no case, but wasn't built blind to any. Growth counted, self-limited or not, at any temperature that the paper tried, unless one foreign solid stayed favoured. The figures are rev-vdW-DF2's. Its new cases are too few for a pass. Of 6 processes that grew the metal, it grew it in 3, but all of those are just old cases with one more dose. In 6 that grew an oxide or a nitride, it grew no metal, but nothing else either. For 7 precursors, its temperatures of decomposition were a mean 219 K from the published ones (42% of the absolute temperature; +162 K with its sign), or 120 K (23%; +40 K) if their carbon can become graphite, against 85 K for guessing their median. Many of the published ones are only upper bounds, and one is disputed. On the old cases, which are no test of the changes, it grew the metal in 19 of the 24 that did (RPBE in 4, and rev-vdW-DF2 in 2 if every adsorbate crowds every other), and wrongly in 3 of the 11 that didn't. It was off by 78 K (16%; +58 K) in 18 lowest reported temperatures of growth, against 47 K for guessing, and by 267 K (50%; +255 K) in 8 of decomposition, or 126 K (24%; +37 K) with graphite, against 86 K. Temperatures outside 50 to 650 °C count as those ends, and without graphite 9 of the 15 precursors didn't decompose below 650 °C. Most of the processes that grew the metal burn the ligands of Ru, Rh or Ir, and none confirms the model's growth from a chloride, or of a silicide or an aluminide. The model also missed our pass mark on published processes for Co, Cu, Ni, Pt, W and four nitrides, with no silicide or aluminide among them. They were listed beforehand, but the model was then changed after runs on closely related cycles, and a few weren't calculated. In rev-vdW-DF2 it grew the metal in 13 of 15 that did (7 if every adsorbate crowds every other, and 4 in RPBE), though two of those were only a Cu precursor's own decomposition. The count stayed at 13 until more of nitrogen's steps were added, which made it 14, but that came after these results had been seen, so the gain is no test. It grew the metal in just 2 of 12 more that had been set aside as poorer tests. It grew a conducting nitride in 2 of 10 that did, and only from 450 °C. Of 28 that gave an oxide, another nitride or nothing, it wrongly grew the conductor in 11 (4 with that crowding), and nothing in 14. With O₂ or O₃ as the only co-reactant, all 12 processes of Co, Cu, Ni and W really gave oxides, but it gave the metal in 7. It was off by a mean 122 K (23% of the absolute temperature; +89 K with its sign) in 11 lowest reported temperatures of growth, most of all on the nitrides, against 79 K for guessing their median. In 11 temperatures of decomposition, many only bounds and none on Cu or Ni, it was off by 264 K (51%; +264 K), or 135 K (26%; +84 K) with graphite, against 66 K. Those figures count as 650 °C the 2 that didn't grow below that, and the 7 that didn't decompose (1 with graphite)."], "members": [{"member": "Ni(111)", "note": "No temperature can be given in rev-vdW-DF2, r²SCAN+rVV10, optB88-vdW and RPBE. The precursor's carbon has no sink in the model's main runs, so any that stays shuts the face, and limits the growth by assumption. A lack of deposition by the precursor alone, or a window's upper end, is therefore no sign that it's stable. In the other limit, if its carbon can also become graphite with no barrier, which may be too easy, the precursor alone first goes on depositing at 300 °C in rev-vdW-DF2. Only bare C atoms and chains become graphite, so any other fragments can jam the face, and delay that by over 100 K."}, {"member": "NiAl(100)", "note": "Perhaps lower in rev-vdW-DF2. With shared crowding, 448 K. Any metal from the precursor by itself grows at this compound face's rates, though it would soon cover the face, so such growth may be false. As the precursor lands, a ligand already lets go of much of its hold on the metal, so its binding includes that, and its first barriers aren't those of the whole molecule. Whether a search finds such a form is partly chance, and can make similar precursors' binding differ by over 2 eV. The precursor's carbon has no sink in the model's main runs, so any that stays shuts the face, and limits the growth by assumption. A lack of deposition by the precursor alone, or a window's upper end, is therefore no sign that it's stable. In the other limit, if its carbon can also become graphite with no barrier, which may be too easy, the precursor alone first goes on depositing at 50 °C in rev-vdW-DF2. Only bare C atoms and chains become graphite, so any other fragments can jam the face, and delay that by over 100 K. Near or below the simulated amounts of N*, DFT's layers rebuild the face or react, so their saturation is unsure, and a real face may go on reacting.", "r²SCAN+rVV10": 373.0, "optB88-vdW": 348.0, "RPBE": 348.0}, {"member": "NiAl(110)", "note": "With shared crowding, 398 K. Any metal from the precursor by itself grows at this compound face's rates, though it would soon cover the face, so such growth may be false. As the precursor lands, a ligand already lets go of much of its hold on the metal, so its binding includes that, and its first barriers aren't those of the whole molecule. Whether a search finds such a form is partly chance, and can make similar precursors' binding differ by over 2 eV. The precursor's carbon has no sink in the model's main runs, so any that stays shuts the face, and limits the growth by assumption. A lack of deposition by the precursor alone, or a window's upper end, is therefore no sign that it's stable. In the other limit, if its carbon can also become graphite with no barrier, which may be too easy, the precursor alone first goes on depositing at 75 °C in rev-vdW-DF2. Only bare C atoms and chains become graphite, so any other fragments can jam the face, and delay that by over 100 K.", "rev-vdW-DF2": 348.0, "r²SCAN+rVV10": 598.0, "optB88-vdW": 398.0, "RPBE": 473.0}, {"member": "Ni₂Al₃(10-11)", "note": "No temperature can be given in r²SCAN+rVV10 and optB88-vdW. With shared crowding, none. Any metal from the precursor by itself grows at this compound face's rates, though it would soon cover the face, so such growth may be false. As the precursor lands, a ligand already lets go of much of its hold on the metal, so its binding includes that, and its first barriers aren't those of the whole molecule. Whether a search finds such a form is partly chance, and can make similar precursors' binding differ by over 2 eV. The precursor's carbon has no sink in the model's main runs, so any that stays shuts the face, and limits the growth by assumption. A lack of deposition by the precursor alone, or a window's upper end, is therefore no sign that it's stable. In the other limit, if its carbon can also become graphite with no barrier, which may be too easy, the precursor alone first goes on depositing at 100 °C in rev-vdW-DF2. Only bare C atoms and chains become graphite, so any other fragments can jam the face, and delay that by over 100 K. Near or below the simulated amounts of C* and N*, DFT's layers rebuild the face or react, so their saturation is unsure, and a real face may go on reacting.", "rev-vdW-DF2": 373.0, "RPBE": 373.0}]}, {"quantity": "the lowest temperature at which one dose of the precursor by itself leaves a C atom a nm² in broken ligands, in K", "methods_and_checks": ["Our own mean-field simulations of thermal ALD on one face of the film, every 25 °C from 50 to 650 °C, with rate constants from plane-wave DFT: rev-vdW-DF2's structures and vibrations, and each functional's single points. Doses are 10 Pa of the precursor for 2 s and 100 Pa of each co-reactant for 10 s. optB88-vdW is close kin to rev-vdW-DF2, and RPBE has no dispersion, which can give a molecule a false barrier to landing. The model has only the film's own surface and buries free carbon only where a quantity says so, so it can miss the decomposition that ends a real window. It assumes that by-products never return, so that an uphill cycle can run, that a dose of Si or B limits itself, and that just one layer of a compound film can react in a cycle, and mixes freely. It also assumes that H and a co-reactant's own species don't crowd the precursor's, though in DFT's layers they do. Many windows rest on that, so a note gives rev-vdW-DF2's value with shared crowding where it differs. Each cycle has its own list of steps, whose choice can change a carbon-bearing precursor's growth hundreds of times, and decide whether there is any. A full layer can jam, since a step's products need their whole size in it, which can give a false lack of growth. Growth can be very sensitive to those sizes: making one residue 7% smaller cut one cycle's a hundredfold, and giving fragments that differ only in H their own sizes, in place of one, moved some onsets by over 200 K, in several functionals alike. Growth counts as the film's where it's near its composition, the precursor doesn't go on depositing with its residues, and no one foreign solid stays favoured, with over one atom a nm² of its foreign elements on the face, through all the doses (in unlimited growth, the precursor's) of the last cycle, or of most of the last ones where they swing. One usually is after some dose, so a real film may be impure. Growth doesn't count as self-limited where a longer dose of the precursor, or of a co-reactant with Al or Zn, was found to raise the deposit steeply, to several layers. All four functionals put every checked deposition from a halide, a carbonyl or RuO4 too far uphill, by about half of its enthalpy's mean size, so a lack of growth, or etching, may be false even where they agree. This model missed our pass mark against published processes (70% of each outcome right, and temperatures within 50 K, better than guessing their median and 75% in order). So did an earlier version, whose cases guided its changes. It ran at its own doses, on flat faces, and is fitted to no case, but wasn't built blind to any. Growth counted, self-limited or not, at any temperature that the paper tried, unless one foreign solid stayed favoured. The figures are rev-vdW-DF2's. Its new cases are too few for a pass. Of 6 processes that grew the metal, it grew it in 3, but all of those are just old cases with one more dose. In 6 that grew an oxide or a nitride, it grew no metal, but nothing else either. For 7 precursors, its temperatures of decomposition were a mean 219 K from the published ones (42% of the absolute temperature; +162 K with its sign), or 120 K (23%; +40 K) if their carbon can become graphite, against 85 K for guessing their median. Many of the published ones are only upper bounds, and one is disputed. On the old cases, which are no test of the changes, it grew the metal in 19 of the 24 that did (RPBE in 4, and rev-vdW-DF2 in 2 if every adsorbate crowds every other), and wrongly in 3 of the 11 that didn't. It was off by 78 K (16%; +58 K) in 18 lowest reported temperatures of growth, against 47 K for guessing, and by 267 K (50%; +255 K) in 8 of decomposition, or 126 K (24%; +37 K) with graphite, against 86 K. Temperatures outside 50 to 650 °C count as those ends, and without graphite 9 of the 15 precursors didn't decompose below 650 °C. Most of the processes that grew the metal burn the ligands of Ru, Rh or Ir, and none confirms the model's growth from a chloride, or of a silicide or an aluminide. The model also missed our pass mark on published processes for Co, Cu, Ni, Pt, W and four nitrides, with no silicide or aluminide among them. They were listed beforehand, but the model was then changed after runs on closely related cycles, and a few weren't calculated. In rev-vdW-DF2 it grew the metal in 13 of 15 that did (7 if every adsorbate crowds every other, and 4 in RPBE), though two of those were only a Cu precursor's own decomposition. The count stayed at 13 until more of nitrogen's steps were added, which made it 14, but that came after these results had been seen, so the gain is no test. It grew the metal in just 2 of 12 more that had been set aside as poorer tests. It grew a conducting nitride in 2 of 10 that did, and only from 450 °C. Of 28 that gave an oxide, another nitride or nothing, it wrongly grew the conductor in 11 (4 with that crowding), and nothing in 14. With O₂ or O₃ as the only co-reactant, all 12 processes of Co, Cu, Ni and W really gave oxides, but it gave the metal in 7. It was off by a mean 122 K (23% of the absolute temperature; +89 K with its sign) in 11 lowest reported temperatures of growth, most of all on the nitrides, against 79 K for guessing their median. In 11 temperatures of decomposition, many only bounds and none on Cu or Ni, it was off by 264 K (51%; +264 K), or 135 K (26%; +84 K) with graphite, against 66 K. Those figures count as 650 °C the 2 that didn't grow below that, and the 7 that didn't decompose (1 with graphite)."], "members": [{"member": "Ni(111)", "note": "None up to 923 K in RPBE. Perhaps lower in rev-vdW-DF2, r²SCAN+rVV10 and optB88-vdW. The precursor's carbon has no sink in the model's main runs, so any that stays shuts the face, and limits the growth by assumption. A lack of deposition by the precursor alone, or a window's upper end, is therefore no sign that it's stable. In the other limit, if its carbon can also become graphite with no barrier, which may be too easy, the precursor alone first goes on depositing at 300 °C in rev-vdW-DF2. Only bare C atoms and chains become graphite, so any other fragments can jam the face, and delay that by over 100 K."}, {"member": "NiAl(100)", "note": "Perhaps lower in rev-vdW-DF2, r²SCAN+rVV10, optB88-vdW and RPBE. Any metal from the precursor by itself grows at this compound face's rates, though it would soon cover the face, so such growth may be false. As the precursor lands, a ligand already lets go of much of its hold on the metal, so its binding includes that, and its first barriers aren't those of the whole molecule. Whether a search finds such a form is partly chance, and can make similar precursors' binding differ by over 2 eV. The precursor's carbon has no sink in the model's main runs, so any that stays shuts the face, and limits the growth by assumption. A lack of deposition by the precursor alone, or a window's upper end, is therefore no sign that it's stable. In the other limit, if its carbon can also become graphite with no barrier, which may be too easy, the precursor alone first goes on depositing at 50 °C in rev-vdW-DF2. Only bare C atoms and chains become graphite, so any other fragments can jam the face, and delay that by over 100 K. Near or below the simulated amounts of N*, DFT's layers rebuild the face or react, so their saturation is unsure, and a real face may go on reacting."}, {"member": "NiAl(110)", "note": "None up to 923 K in RPBE. Perhaps lower in r²SCAN+rVV10. With shared crowding, 398 K. Any metal from the precursor by itself grows at this compound face's rates, though it would soon cover the face, so such growth may be false. As the precursor lands, a ligand already lets go of much of its hold on the metal, so its binding includes that, and its first barriers aren't those of the whole molecule. Whether a search finds such a form is partly chance, and can make similar precursors' binding differ by over 2 eV. The precursor's carbon has no sink in the model's main runs, so any that stays shuts the face, and limits the growth by assumption. A lack of deposition by the precursor alone, or a window's upper end, is therefore no sign that it's stable. In the other limit, if its carbon can also become graphite with no barrier, which may be too easy, the precursor alone first goes on depositing at 75 °C in rev-vdW-DF2. Only bare C atoms and chains become graphite, so any other fragments can jam the face, and delay that by over 100 K.", "rev-vdW-DF2": 348.0, "optB88-vdW": 398.0}, {"member": "Ni₂Al₃(10-11)", "note": "Perhaps lower in rev-vdW-DF2, r²SCAN+rVV10, optB88-vdW and RPBE. Any metal from the precursor by itself grows at this compound face's rates, though it would soon cover the face, so such growth may be false. As the precursor lands, a ligand already lets go of much of its hold on the metal, so its binding includes that, and its first barriers aren't those of the whole molecule. Whether a search finds such a form is partly chance, and can make similar precursors' binding differ by over 2 eV. The precursor's carbon has no sink in the model's main runs, so any that stays shuts the face, and limits the growth by assumption. A lack of deposition by the precursor alone, or a window's upper end, is therefore no sign that it's stable. In the other limit, if its carbon can also become graphite with no barrier, which may be too easy, the precursor alone first goes on depositing at 100 °C in rev-vdW-DF2. Only bare C atoms and chains become graphite, so any other fragments can jam the face, and delay that by over 100 K. Near or below the simulated amounts of C* and N*, DFT's layers rebuild the face or react, so their saturation is unsure, and a real face may go on reacting."}]}, {"quantity": "the lowest temperature at which the precursor by itself goes on depositing if its carbon can also become graphite with no barrier, in K", "methods_and_checks": ["Our own mean-field simulations of thermal ALD on one face of the film, every 25 °C from 50 to 650 °C, with rate constants from plane-wave DFT: rev-vdW-DF2's structures and vibrations, and each functional's single points. Doses are 10 Pa of the precursor for 2 s and 100 Pa of each co-reactant for 10 s. optB88-vdW is close kin to rev-vdW-DF2, and RPBE has no dispersion, which can give a molecule a false barrier to landing. The model has only the film's own surface and buries free carbon only where a quantity says so, so it can miss the decomposition that ends a real window. It assumes that by-products never return, so that an uphill cycle can run, that a dose of Si or B limits itself, and that just one layer of a compound film can react in a cycle, and mixes freely. It also assumes that H and a co-reactant's own species don't crowd the precursor's, though in DFT's layers they do. Many windows rest on that, so a note gives rev-vdW-DF2's value with shared crowding where it differs. Each cycle has its own list of steps, whose choice can change a carbon-bearing precursor's growth hundreds of times, and decide whether there is any. A full layer can jam, since a step's products need their whole size in it, which can give a false lack of growth. Growth can be very sensitive to those sizes: making one residue 7% smaller cut one cycle's a hundredfold, and giving fragments that differ only in H their own sizes, in place of one, moved some onsets by over 200 K, in several functionals alike. Growth counts as the film's where it's near its composition, the precursor doesn't go on depositing with its residues, and no one foreign solid stays favoured, with over one atom a nm² of its foreign elements on the face, through all the doses (in unlimited growth, the precursor's) of the last cycle, or of most of the last ones where they swing. One usually is after some dose, so a real film may be impure. Growth doesn't count as self-limited where a longer dose of the precursor, or of a co-reactant with Al or Zn, was found to raise the deposit steeply, to several layers. All four functionals put every checked deposition from a halide, a carbonyl or RuO4 too far uphill, by about half of its enthalpy's mean size, so a lack of growth, or etching, may be false even where they agree. This model missed our pass mark against published processes (70% of each outcome right, and temperatures within 50 K, better than guessing their median and 75% in order). So did an earlier version, whose cases guided its changes. It ran at its own doses, on flat faces, and is fitted to no case, but wasn't built blind to any. Growth counted, self-limited or not, at any temperature that the paper tried, unless one foreign solid stayed favoured. The figures are rev-vdW-DF2's. Its new cases are too few for a pass. Of 6 processes that grew the metal, it grew it in 3, but all of those are just old cases with one more dose. In 6 that grew an oxide or a nitride, it grew no metal, but nothing else either. For 7 precursors, its temperatures of decomposition were a mean 219 K from the published ones (42% of the absolute temperature; +162 K with its sign), or 120 K (23%; +40 K) if their carbon can become graphite, against 85 K for guessing their median. Many of the published ones are only upper bounds, and one is disputed. On the old cases, which are no test of the changes, it grew the metal in 19 of the 24 that did (RPBE in 4, and rev-vdW-DF2 in 2 if every adsorbate crowds every other), and wrongly in 3 of the 11 that didn't. It was off by 78 K (16%; +58 K) in 18 lowest reported temperatures of growth, against 47 K for guessing, and by 267 K (50%; +255 K) in 8 of decomposition, or 126 K (24%; +37 K) with graphite, against 86 K. Temperatures outside 50 to 650 °C count as those ends, and without graphite 9 of the 15 precursors didn't decompose below 650 °C. Most of the processes that grew the metal burn the ligands of Ru, Rh or Ir, and none confirms the model's growth from a chloride, or of a silicide or an aluminide. The model also missed our pass mark on published processes for Co, Cu, Ni, Pt, W and four nitrides, with no silicide or aluminide among them. They were listed beforehand, but the model was then changed after runs on closely related cycles, and a few weren't calculated. In rev-vdW-DF2 it grew the metal in 13 of 15 that did (7 if every adsorbate crowds every other, and 4 in RPBE), though two of those were only a Cu precursor's own decomposition. The count stayed at 13 until more of nitrogen's steps were added, which made it 14, but that came after these results had been seen, so the gain is no test. It grew the metal in just 2 of 12 more that had been set aside as poorer tests. It grew a conducting nitride in 2 of 10 that did, and only from 450 °C. Of 28 that gave an oxide, another nitride or nothing, it wrongly grew the conductor in 11 (4 with that crowding), and nothing in 14. With O₂ or O₃ as the only co-reactant, all 12 processes of Co, Cu, Ni and W really gave oxides, but it gave the metal in 7. It was off by a mean 122 K (23% of the absolute temperature; +89 K with its sign) in 11 lowest reported temperatures of growth, most of all on the nitrides, against 79 K for guessing their median. In 11 temperatures of decomposition, many only bounds and none on Cu or Ni, it was off by 264 K (51%; +264 K), or 135 K (26%; +84 K) with graphite, against 66 K. Those figures count as 650 °C the 2 that didn't grow below that, and the 7 that didn't decompose (1 with graphite)."], "members": [{"member": "Ni(111)", "note": "No temperature can be given in RPBE. The precursor's carbon has no sink in the model's main runs, so any that stays shuts the face, and limits the growth by assumption. A lack of deposition by the precursor alone, or a window's upper end, is therefore no sign that it's stable. In the other limit, if its carbon can also become graphite with no barrier, which may be too easy, the precursor alone first goes on depositing at 300 °C in rev-vdW-DF2. Only bare C atoms and chains become graphite, so any other fragments can jam the face, and delay that by over 100 K.", "rev-vdW-DF2": 573.0, "r²SCAN+rVV10": 573.0, "optB88-vdW": 573.0}, {"member": "NiAl(100)", "note": "Perhaps lower in rev-vdW-DF2. With shared crowding, 448 K. Any metal from the precursor by itself grows at this compound face's rates, though it would soon cover the face, so such growth may be false. As the precursor lands, a ligand already lets go of much of its hold on the metal, so its binding includes that, and its first barriers aren't those of the whole molecule. Whether a search finds such a form is partly chance, and can make similar precursors' binding differ by over 2 eV. The precursor's carbon has no sink in the model's main runs, so any that stays shuts the face, and limits the growth by assumption. A lack of deposition by the precursor alone, or a window's upper end, is therefore no sign that it's stable. In the other limit, if its carbon can also become graphite with no barrier, which may be too easy, the precursor alone first goes on depositing at 50 °C in rev-vdW-DF2. Only bare C atoms and chains become graphite, so any other fragments can jam the face, and delay that by over 100 K. Near or below the simulated amounts of N*, DFT's layers rebuild the face or react, so their saturation is unsure, and a real face may go on reacting.", "r²SCAN+rVV10": 373.0, "optB88-vdW": 348.0, "RPBE": 348.0}, {"member": "NiAl(110)", "note": "With shared crowding, 398 K. Any metal from the precursor by itself grows at this compound face's rates, though it would soon cover the face, so such growth may be false. As the precursor lands, a ligand already lets go of much of its hold on the metal, so its binding includes that, and its first barriers aren't those of the whole molecule. Whether a search finds such a form is partly chance, and can make similar precursors' binding differ by over 2 eV. The precursor's carbon has no sink in the model's main runs, so any that stays shuts the face, and limits the growth by assumption. A lack of deposition by the precursor alone, or a window's upper end, is therefore no sign that it's stable. In the other limit, if its carbon can also become graphite with no barrier, which may be too easy, the precursor alone first goes on depositing at 75 °C in rev-vdW-DF2. Only bare C atoms and chains become graphite, so any other fragments can jam the face, and delay that by over 100 K.", "rev-vdW-DF2": 348.0, "r²SCAN+rVV10": 598.0, "optB88-vdW": 398.0, "RPBE": 473.0}, {"member": "Ni₂Al₃(10-11)", "note": "No temperature can be given in r²SCAN+rVV10 and optB88-vdW. With shared crowding, none. Any metal from the precursor by itself grows at this compound face's rates, though it would soon cover the face, so such growth may be false. As the precursor lands, a ligand already lets go of much of its hold on the metal, so its binding includes that, and its first barriers aren't those of the whole molecule. Whether a search finds such a form is partly chance, and can make similar precursors' binding differ by over 2 eV. The precursor's carbon has no sink in the model's main runs, so any that stays shuts the face, and limits the growth by assumption. A lack of deposition by the precursor alone, or a window's upper end, is therefore no sign that it's stable. In the other limit, if its carbon can also become graphite with no barrier, which may be too easy, the precursor alone first goes on depositing at 100 °C in rev-vdW-DF2. Only bare C atoms and chains become graphite, so any other fragments can jam the face, and delay that by over 100 K. Near or below the simulated amounts of C* and N*, DFT's layers rebuild the face or react, so their saturation is unsure, and a real face may go on reacting.", "rev-vdW-DF2": 373.0, "RPBE": 373.0}]}, {"quantity": "the width of the film's window of self-limited growth up to 400 °C, in K (25 for each temperature in it)", "methods_and_checks": ["Our own mean-field simulations of thermal ALD on one face of the film, every 25 °C from 50 to 650 °C, with rate constants from plane-wave DFT: rev-vdW-DF2's structures and vibrations, and each functional's single points. Doses are 10 Pa of the precursor for 2 s and 100 Pa of each co-reactant for 10 s. optB88-vdW is close kin to rev-vdW-DF2, and RPBE has no dispersion, which can give a molecule a false barrier to landing. The model has only the film's own surface and buries free carbon only where a quantity says so, so it can miss the decomposition that ends a real window. It assumes that by-products never return, so that an uphill cycle can run, that a dose of Si or B limits itself, and that just one layer of a compound film can react in a cycle, and mixes freely. It also assumes that H and a co-reactant's own species don't crowd the precursor's, though in DFT's layers they do. Many windows rest on that, so a note gives rev-vdW-DF2's value with shared crowding where it differs. Each cycle has its own list of steps, whose choice can change a carbon-bearing precursor's growth hundreds of times, and decide whether there is any. A full layer can jam, since a step's products need their whole size in it, which can give a false lack of growth. Growth can be very sensitive to those sizes: making one residue 7% smaller cut one cycle's a hundredfold, and giving fragments that differ only in H their own sizes, in place of one, moved some onsets by over 200 K, in several functionals alike. Growth counts as the film's where it's near its composition, the precursor doesn't go on depositing with its residues, and no one foreign solid stays favoured, with over one atom a nm² of its foreign elements on the face, through all the doses (in unlimited growth, the precursor's) of the last cycle, or of most of the last ones where they swing. One usually is after some dose, so a real film may be impure. Growth doesn't count as self-limited where a longer dose of the precursor, or of a co-reactant with Al or Zn, was found to raise the deposit steeply, to several layers. All four functionals put every checked deposition from a halide, a carbonyl or RuO4 too far uphill, by about half of its enthalpy's mean size, so a lack of growth, or etching, may be false even where they agree. This model missed our pass mark against published processes (70% of each outcome right, and temperatures within 50 K, better than guessing their median and 75% in order). So did an earlier version, whose cases guided its changes. It ran at its own doses, on flat faces, and is fitted to no case, but wasn't built blind to any. Growth counted, self-limited or not, at any temperature that the paper tried, unless one foreign solid stayed favoured. The figures are rev-vdW-DF2's. Its new cases are too few for a pass. Of 6 processes that grew the metal, it grew it in 3, but all of those are just old cases with one more dose. In 6 that grew an oxide or a nitride, it grew no metal, but nothing else either. For 7 precursors, its temperatures of decomposition were a mean 219 K from the published ones (42% of the absolute temperature; +162 K with its sign), or 120 K (23%; +40 K) if their carbon can become graphite, against 85 K for guessing their median. Many of the published ones are only upper bounds, and one is disputed. On the old cases, which are no test of the changes, it grew the metal in 19 of the 24 that did (RPBE in 4, and rev-vdW-DF2 in 2 if every adsorbate crowds every other), and wrongly in 3 of the 11 that didn't. It was off by 78 K (16%; +58 K) in 18 lowest reported temperatures of growth, against 47 K for guessing, and by 267 K (50%; +255 K) in 8 of decomposition, or 126 K (24%; +37 K) with graphite, against 86 K. Temperatures outside 50 to 650 °C count as those ends, and without graphite 9 of the 15 precursors didn't decompose below 650 °C. Most of the processes that grew the metal burn the ligands of Ru, Rh or Ir, and none confirms the model's growth from a chloride, or of a silicide or an aluminide. The model also missed our pass mark on published processes for Co, Cu, Ni, Pt, W and four nitrides, with no silicide or aluminide among them. They were listed beforehand, but the model was then changed after runs on closely related cycles, and a few weren't calculated. In rev-vdW-DF2 it grew the metal in 13 of 15 that did (7 if every adsorbate crowds every other, and 4 in RPBE), though two of those were only a Cu precursor's own decomposition. The count stayed at 13 until more of nitrogen's steps were added, which made it 14, but that came after these results had been seen, so the gain is no test. It grew the metal in just 2 of 12 more that had been set aside as poorer tests. It grew a conducting nitride in 2 of 10 that did, and only from 450 °C. Of 28 that gave an oxide, another nitride or nothing, it wrongly grew the conductor in 11 (4 with that crowding), and nothing in 14. With O₂ or O₃ as the only co-reactant, all 12 processes of Co, Cu, Ni and W really gave oxides, but it gave the metal in 7. It was off by a mean 122 K (23% of the absolute temperature; +89 K with its sign) in 11 lowest reported temperatures of growth, most of all on the nitrides, against 79 K for guessing their median. In 11 temperatures of decomposition, many only bounds and none on Cu or Ni, it was off by 264 K (51%; +264 K), or 135 K (26%; +84 K) with graphite, against 66 K. Those figures count as 650 °C the 2 that didn't grow below that, and the 7 that didn't decompose (1 with graphite)."], "members": [{"member": "Ni(111)", "note": "The precursor's carbon has no sink in the model's main runs, so any that stays shuts the face, and limits the growth by assumption. A lack of deposition by the precursor alone, or a window's upper end, is therefore no sign that it's stable. In the other limit, if its carbon can also become graphite with no barrier, which may be too easy, the precursor alone first goes on depositing at 300 °C in rev-vdW-DF2. Only bare C atoms and chains become graphite, so any other fragments can jam the face, and delay that by over 100 K. At 350 °C in r²SCAN+rVV10; 350 °C in optB88-vdW the cycles don't settle, but swing, and their mean is given. Such swings need the model's uniform layer, and may not be real.", "rev-vdW-DF2": 0.0, "r²SCAN+rVV10": 0.0, "optB88-vdW": 0.0, "RPBE": 0.0}, {"member": "NiAl(100)", "note": "Any metal from the precursor by itself grows at this compound face's rates, though it would soon cover the face, so such growth may be false. As the precursor lands, a ligand already lets go of much of its hold on the metal, so its binding includes that, and its first barriers aren't those of the whole molecule. Whether a search finds such a form is partly chance, and can make similar precursors' binding differ by over 2 eV. The precursor's carbon has no sink in the model's main runs, so any that stays shuts the face, and limits the growth by assumption. A lack of deposition by the precursor alone, or a window's upper end, is therefore no sign that it's stable. In the other limit, if its carbon can also become graphite with no barrier, which may be too easy, the precursor alone first goes on depositing at 50 °C in rev-vdW-DF2. Only bare C atoms and chains become graphite, so any other fragments can jam the face, and delay that by over 100 K. In rev-vdW-DF2 at 225 to 400 °C a dose converts or removes nearly all of the main solid in the one layer within reach, so with a deeper reach it might go on. Near or below the simulated amounts of N*, DFT's layers rebuild the face or react, so their saturation is unsure, and a real face may go on reacting.", "rev-vdW-DF2": 0.0, "r²SCAN+rVV10": 0.0, "optB88-vdW": 0.0, "RPBE": 0.0}, {"member": "NiAl(110)", "note": "Any metal from the precursor by itself grows at this compound face's rates, though it would soon cover the face, so such growth may be false. As the precursor lands, a ligand already lets go of much of its hold on the metal, so its binding includes that, and its first barriers aren't those of the whole molecule. Whether a search finds such a form is partly chance, and can make similar precursors' binding differ by over 2 eV. The precursor's carbon has no sink in the model's main runs, so any that stays shuts the face, and limits the growth by assumption. A lack of deposition by the precursor alone, or a window's upper end, is therefore no sign that it's stable. In the other limit, if its carbon can also become graphite with no barrier, which may be too easy, the precursor alone first goes on depositing at 75 °C in rev-vdW-DF2. Only bare C atoms and chains become graphite, so any other fragments can jam the face, and delay that by over 100 K. In rev-vdW-DF2 at 50 to 400 °C a dose converts or removes nearly all of the main solid in the one layer within reach, so with a deeper reach it might go on.", "rev-vdW-DF2": 0.0, "r²SCAN+rVV10": 0.0, "optB88-vdW": 0.0, "RPBE": 0.0}, {"member": "Ni₂Al₃(10-11)", "note": "Any metal from the precursor by itself grows at this compound face's rates, though it would soon cover the face, so such growth may be false. As the precursor lands, a ligand already lets go of much of its hold on the metal, so its binding includes that, and its first barriers aren't those of the whole molecule. Whether a search finds such a form is partly chance, and can make similar precursors' binding differ by over 2 eV. The precursor's carbon has no sink in the model's main runs, so any that stays shuts the face, and limits the growth by assumption. A lack of deposition by the precursor alone, or a window's upper end, is therefore no sign that it's stable. In the other limit, if its carbon can also become graphite with no barrier, which may be too easy, the precursor alone first goes on depositing at 100 °C in rev-vdW-DF2. Only bare C atoms and chains become graphite, so any other fragments can jam the face, and delay that by over 100 K. In rev-vdW-DF2 at 75 and 125 to 250 °C a dose converts or removes nearly all of the main solid in the one layer within reach, so with a deeper reach it might go on. Near or below the simulated amounts of C* and N*, DFT's layers rebuild the face or react, so their saturation is unsure, and a real face may go on reacting.", "rev-vdW-DF2": 0.0, "r²SCAN+rVV10": 0.0, "optB88-vdW": 0.0, "RPBE": 0.0}], "agreement": {"margin": 25.0, "all methods but RPBE": {"on_each_member's_sign": {"agree": 0, "disagree": 0, "too_close_to_tell": 4}, "on_each_pair's_order": {"agree": 0, "disagree": 0, "too_close_to_tell": 6}}, "all methods": {"on_each_member's_sign": {"agree": 0, "disagree": 0, "too_close_to_tell": 4}, "on_each_pair's_order": {"agree": 0, "disagree": 0, "too_close_to_tell": 6}}, "r²SCAN+rVV10 against rev-vdW-DF2": {"on_each_member's_sign": {"agree": 0, "disagree": 0, "too_close_to_tell": 4}, "on_each_pair's_order": {"agree": 0, "disagree": 0, "too_close_to_tell": 6}, "mean_difference": 0.0, "mean_absolute_difference_as_percent_of_the_mean_size": null, "mean_absolute_difference_in_changes_between_members_as_percent_of_their_mean_size": null}, "optB88-vdW against rev-vdW-DF2": {"on_each_member's_sign": {"agree": 0, "disagree": 0, "too_close_to_tell": 4}, "on_each_pair's_order": {"agree": 0, "disagree": 0, "too_close_to_tell": 6}, "mean_difference": 0.0, "mean_absolute_difference_as_percent_of_the_mean_size": null, "mean_absolute_difference_in_changes_between_members_as_percent_of_their_mean_size": null}, "RPBE against rev-vdW-DF2": {"on_each_member's_sign": {"agree": 0, "disagree": 0, "too_close_to_tell": 4}, "on_each_pair's_order": {"agree": 0, "disagree": 0, "too_close_to_tell": 6}, "mean_difference": 0.0, "mean_absolute_difference_as_percent_of_the_mean_size": null, "mean_absolute_difference_in_changes_between_members_as_percent_of_their_mean_size": null}}}]}